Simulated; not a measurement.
{"property": "how strain changes a point defect's energies", "host": "silicon", "formula": "Si", "defect": "Al on a site of Si paired with C on a site of Si", "symbol": "Al_Si–C_Si", "method": "Plane-wave PAW DFT, in a supercell of 256 sites with one k-point away from Γ, Gaussian smearing of 0.01 eV and no symmetry, at 0 K and without vibrations, dispersion or spin–orbit coupling. Each charge starts from its own lowest site, structure and spin, which a search of many sites, rebonded shapes and random moves had found in r²SCAN and HSE06, without strain and with an older build. HSE06 relaxed the atoms to 0.005 eV/Å without strain, and to 0.01 at each strain of the series. DD-r²SCAN and r²SCAN each moved the atoms again, without strain. Each method has its own lattice and elastic constants, and its cutoff's middle is 390 eV in HSE06, 450 eV in DD-r²SCAN and 450 eV in r²SCAN. DD-r²SCAN is a dielectric-dependent global hybrid on r²SCAN, whose 8.5% of exact exchange is the inverse of r²SCAN's optical permittivity. G₀W₀ gives only the slope of the host's gap, on r²SCAN's orbitals and lattice and among 6×6×6 k-points, and warned that its gap or screening isn't converged. Each relaxed cell was searched for lower electronic states. A strained one starts from the unstrained structure and magnetic order, so another form may come lower under strain. Dipoles come from the stress less the perfect supercell's, averaged over the defect's own symmetry. Charged formation energies have Kumagai and Oba's correction, with r²SCAN's static permittivity and its slope in the strain. Their dipoles take the band edge's own slope, in place of the program's estimated offset.", "known_error": "Against measurements, and as a share of their mean size, HSE06 missed the volumes of 12 dopants in Si, Ge, GaAs and diamond by 20% on average, the pressure shifts of 16 levels in Si, Ge, GaAs and InP by 19%, and the traceless dipoles of 6 defects in Si and diamond by 26%, with every clear sign right. Most of those levels' shifts are largely the band's own. No other host was checked, and so no oxide or nitride.", "definitions": "Strain and stress are positive in tension. The conventional cell's a lies along x and its b in the plane of x and y, and tensors are listed as xx, yy, zz, yz, xz and xy. The elastic dipole is minus the formation energy's slope in the strain, with the atoms' chemical potentials fixed. The relaxation volume is that energy's slope in the pressure, where 1 Å³ is 6.24 meV/GPa. It's the crystal's change of volume at a fixed number of sites. An atom's listed neighbours are only its nearest, and may leave out bonds that are over about a tenth longer. A charged defect's values depend on where its electrons go, and have the Fermi level tied to the valence band's top unless they name the conduction band. Where a strain splits either edge, dipoles and slopes take its mean, while the series takes the highest valence state and the lowest conduction one. Under biaxial strain the crystal is a film on the named plane with a free face, and under uniaxial stress a bar along the named direction with free sides, both by linear elasticity. Slopes are for the printed orientation under each equivalent plane or direction. The series takes at each sign the one that lowers the energy most, as if the defect could turn.", "notes": [], "host_crystal": {"space_group": "Fd-3m", "a_b_c_Å": {"HSE06": [5.439, 5.439, 5.439], "DD-r²SCAN": [5.438, 5.438, 5.438], "r²SCAN": [5.444, 5.444, 5.444]}, "volume_per_atom_Å3": {"HSE06": 20.11, "DD-r²SCAN": 20.1, "r²SCAN": 20.17}, "bulk_modulus_GPa": {"HSE06": 98, "DD-r²SCAN": 99, "r²SCAN": 97}, "elastic_constants_in_HSE06_GPa": {"C11": 169, "C12": 63, "C44": 81}, "band_gap_eV": {"HSE06": 1.14, "DD-r²SCAN": 1.13, "r²SCAN": 0.77}, "gap_under_pressure_meV_per_GPa": {"HSE06": -17.8, "DD-r²SCAN": -17.0, "r²SCAN": -17.7, "G₀W₀": -15.4}, "dipole_to_add_per_unit_charge_for_the_conduction_band_in_HSE06_eV": [-1.7, -1.7, -1.7, 0.0, 0.0, 0.0]}, "states": [{"charge": -1, "net_spin_μB": 0, "structure_in_HSE06": {"point_group_within_0.04_Å": "3m", "in_words": "One Al has 1 C at 2.09 Å and 3 Si at 2.47 Å, and lies 0.41 Å from a site of Si, which in the perfect crystal has 4 neighbours at a mean 2.35 Å. One C has 3 Si at 1.96 Å and 1 Al at 2.09 Å, and lies on a site of Si, which in the perfect crystal has 4 neighbours at a mean 2.35 Å. The host's other largest moves are Si by 0.35 Å, Si by 0.35 Å and Si by 0.35 Å.", "nearest_atoms_Å": ["Al -0.60 0.60 0.60", "C 0.60 -0.60 -0.60", "Si 1.70 0.60 -1.70", "Si 1.70 -1.70 0.60", "Si -0.60 -1.70 -1.70", "Si -2.15 -0.54 2.15", "Si -2.15 2.15 -0.54", "Si 0.54 2.15 2.15"]}, "Bader_charges_and_volumes_in_HSE06": "Al +2.04 e and 7.2 Å³; C -2.64 e and 20.8 Å³", "elastic_dipole_eV": {"HSE06": [-12.6, -12.6, -12.6, 0.4, -0.4, -0.4], "DD-r²SCAN": [-12.5, -12.5, -12.5, 0.4, -0.4, -0.4], "r²SCAN": [-12.3, -12.3, -12.3, 0.4, -0.4, -0.4]}, "relaxation_volume_Å3": {"HSE06": -20.7, "DD-r²SCAN": -20.3, "r²SCAN": -20.4}, "relaxation_volume_with_the_Fermi_level_at_the_conduction_band_Å3": {"HSE06": -17.8, "DD-r²SCAN": -17.6, "r²SCAN": -17.5}, "slopes_of_the_formation_energy": {"meV_per_%_of_biaxial_strain": {"(0 0 1), (0 1 0), (1 0 0)": {"HSE06": 159, "DD-r²SCAN": 159, "r²SCAN": 156}}, "meV_per_%_of_strain_under_uniaxial_stress": {"[1 1 0], [1 0 1], [0 1 -1]": {"HSE06": 78, "DD-r²SCAN": 78, "r²SCAN": 77}, "[1 -1 0], [1 0 -1], [0 1 1]": {"HSE06": 70, "DD-r²SCAN": 70, "r²SCAN": 69}}}}], "agreement_of_the_methods": "Each of the defect's volumes and slopes has 3 methods. Of the 5 that aren't close to zero, they agree on every sign, and their range is a median 2% of the largest size.", "series_in_HSE06": {"hydrostatic_pressure": {"volume_change_%": [-1.5, 0.0, 1.5], "pressure_GPa": [1.52, 0.0, -1.42], "band_gap_eV": [1.109, 1.136, 1.162], "charge_-1": {"change_in_formation_energy_meV": [-194, 0, 185], "mean_distance_from_Al_to_its_1_nearest_C_Å": [2.077, 2.09, 2.103], "mean_distance_from_C_to_its_3_nearest_Si_Å": [1.951, 1.962, 1.972]}}, "biaxial_strain_on_(0 0 1)_unless_another_is_named": {"strain_%": [-2.0, -1.0, 0.0, 1.0, 2.0], "stress_GPa": [-3.92, -1.9, 0.0, 1.8, 3.49], "volume_change_per_unit_strain": 1.26, "band_gap_eV": [0.89, 1.015, 1.136, 0.965, 0.799], "rise_of_the_valence_top_beyond_its_mean_slope_meV": [97, 46, 0, 86, 169], "what_spin–orbit_coupling_would_add_to_that_rise_meV": [0, 0, 0, -14, -16], "charge_-1": {"change_in_formation_energy_meV": [-432, -209, 0, 69, 132], "mean_distance_from_Al_to_its_1_nearest_C_Å": [2.069, 2.079, 2.09, 2.101, 2.113], "mean_distance_from_C_to_its_3_nearest_Si_Å": [1.943, 1.953, 1.962, 1.971, 1.98]}}, "uniaxial_stress_along_[1 1 0]_unless_another_is_named": {"strain_%": [-1.0, 0.0, 1.0], "stress_GPa": [-1.76, 0.0, 1.7], "volume_change_per_unit_strain": 0.59, "band_gap_eV": [1.027, 1.136, 1.048], "rise_of_the_valence_top_beyond_its_mean_slope_meV": [74, 0, 40], "what_spin–orbit_coupling_would_add_to_that_rise_meV": [-13, 0, -5], "charge_-1": {"direction": ["[1 1 0]", null, "[1 -1 0]"], "change_in_formation_energy_meV": [-154, 0, 29], "mean_distance_from_Al_to_its_1_nearest_C_Å": [2.088, 2.09, 2.099], "mean_distance_from_C_to_its_3_nearest_Si_Å": [1.956, 1.962, 1.965]}}}, "run_times": ["HSE06 relaxation and search for lower states of the perfect supercell, in the DFT code (256 atoms): 30 s on one H200.", "HSE06 relaxation and search for lower states, in the DFT code (256 atoms): 34 s on one H200.", "HSE06 relaxations and searches for lower states under strain of the perfect supercell, in the DFT code, 2 runs (256 atoms): 59 to 105 s each on one H100.", "HSE06 relaxations and searches for lower states under strain of the perfect supercell, in the DFT code, 2 runs (256 atoms): 61 to 65 s each on one H200.", "HSE06 relaxations and searches for lower states under strain, in the DFT code (256 atoms): 252 s on one H200.", "DD-r²SCAN relaxation and search for lower states of the perfect supercell, in the DFT code (256 atoms): 47 s on one H200.", "DD-r²SCAN relaxation and search for lower states, in the DFT code (256 atoms): 46 s on one H200.", "r²SCAN relaxation and search for lower states of the perfect supercell, in the DFT code (256 atoms): 158 s on 16 vCPUs (AMD EPYC).", "r²SCAN relaxation and search for lower states, in the DFT code (256 atoms): 146 s on 16 vCPUs (AMD EPYC)."]}